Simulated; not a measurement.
{"formula": "LaRh3Sn2", "space_group": "P6mm", "property": "Bader charges", "method": {"name": "r²SCAN, with Bader's analysis of the density", "program": "our DFT code", "known_error": "In our tests on over 100 crystals, our DFT code's and VASP's mean charges of an element differed by 0.01 e in the median, and by about 0.3 e at most, in perchlorates, where our DFT code's match a calculation with all the electrons."}, "notes": ["A Bader charge is not an oxidation state: in a salt it's usually smaller, and in an alloy it also counts how the atoms share the space.", "Our own script averages the atoms' charges, and gives any maximum of the density on a bond between two like atoms of a non-metal or metalloid to those atoms.", "Electrons between the atoms, as in an electride, count as an atom's unless the density has a maximum there.", "The values leave out spin–orbit coupling."], "caution": "The crystal's structure or ground state is in some doubt; see the notes after the results.", "structure": {"cell": {"a": 5.789, "c": 4.201}, "sites": [["La", "1a", 0, 0, 0], ["Rh", "3c", 0.5, 0, 0.2147], ["Sn", "2b", "1/3", "2/3", 0.708]], "relaxed_in": "r²SCAN", "starting_structure": "a guess, made by putting other elements into another crystal's structure, and relaxing or resizing it with learned potentials"}, "values": {"mean_charges_e": {"La": 1.53, "Rh": -0.78, "Sn": 0.4}, "mean_basin_volumes_Å3": {"La": 22.8, "Rh": 19.9, "Sn": 19.6}}, "ground_state": {"method": "r²SCAN", "program": "our DFT code", "energy_above_hull_meV_per_atom": 0, "magnetic_order": "none"}, "notes_on_the_results": {"notes": ["The remaining notes are on the crystal's structure and ground state.", "The crystal's relaxation moved far from the starting structure."]}, "run_times": {"this_property": ["Our DFT code, r²SCAN single point with Bader charges (6 atoms, 972 k-points): 30 s on 4 vCPUs (AMD EPYC)."]}}